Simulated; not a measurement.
{"what": "One Ar atom of 25 eV hits a rearranged form of amorphous Al₂O₃ with F, along the normal, as an ion from a plasma would", "aimed_at": "a point 0.1 Å from the middle of the widest gap between the top atoms", "series": "Other records change one of the energy, the projectile, the angle, the aim and the surface.", "method": "Born–Oppenheimer dynamics on r²SCAN forces from plane-wave PAW DFT in VASP, at a cutoff of 400 eV, with the PAW files Al_GW, O_GW_new, H_GW, F_GW_new and Ar_GW, the Γ point, Gaussian smearing of 0.08 eV and no dipole correction. Our script moved the atoms by velocity Verlet, with a varying time step. The slab was relaxed in r²SCAN, to forces of 0.04 eV/Å, and starts at rest, with no thermal or zero-point motion. The Ar arrives as a neutral atom with 25 eV far from the surface, and stands for an ion that has been neutralised on its way in. The atoms at the slab's back are on weak springs, with friction and a mass of at least 16 daltons, so that they take up the shock as a deep solid would. Atoms over 6.0 Å to the side of the first contact have a weaker friction, which takes up what would have spread sideways, unless the projectile has touched them or they're off their sites. Spin-polarised states are tried as atoms come loose. They're also tried every 70 steps while a bond is broken. If a trial's state is lower, and the atom or group that gains the moment is loose, that gets the difference back as motion, having been pulled back by too high a state. Otherwise the difference is lost. Whatever comes clear of the slab is taken out of the cell, and its energy is corrected for the rest of its way by calculating it and the slab apart. The run ends 60 fs after the last atom had 1 eV or was on its way out, or at a limit of time or steps. It goes on for up to 510 fs after the hardest collision while a halogen, or a projectile heavier than He, is driven in and most of the energy is potential, since it may then rebound. If a bond has changed, an atom other than H is over 2 Å from its place, or the slab has gained or lost an atom, it's then relaxed with its back held, which is a sudden quench.", "surface": "The slab was cut from a glass that the learned potential PET-MAD-S 1.6 quenched from the melt, and that r²SCAN+rVV10 relaxed to zero stress. Its lower part is held, and carries three split water molecules. That potential placed the water, and annealed the slab, and r²SCAN+rVV10 then chose among several forms. The top's F atoms took the places of the hydroxyls from four split water molecules. This is one patch of 1.1 nm² of one glass, whose sites differ from each other and from other patches'. All that, and any count in its name, describes the surface as it was first made. A further search with nothing added, on learned potentials and then in DFT, found a rearranged form, which is the start here. Its energy against the first, in eV a cell, is -1.16 in r²SCAN+rVV10, -1.45 in RPBE and -1.20 in rev-vdW-DF2. Back bonds broken: 5 Al–O and 3 Al–F. New ones: 3 Al–F and 3 Al–O. Some F has gone into the slab, down to 3.6 Å under its top cation. A real surface needn't have this form. For this impact it was repeated sideways, to 2 times the area. The cell is Al₇₂O₁₀₆F₁₆H₁₂, over 222 Å², and 11.4 Å thick. Here only 60 atoms count as its back, and the rest are free.", "known_errors": "This is one trajectory, and no yield or mean. The first collision changes smoothly with the aim and the energy, but what leaves and what damage stays can change wholly with a shift of a few tenths of an Å, as a real surface's vibrations would bring. The surface is undamaged, where one under a plasma is soon disordered. The electrons stay in their ground state, so an ion's neutralisation energy and any heating of the electrons are left out. Along the part of its path that lies no more than 1 Å outside the slab, Lindhard and Scharff's formula puts the projectile's loss to them at 1.5 eV (6% of its energy), which is only a rough guide for so slow an atom, and ignores the slab's gap, which should lessen it. The usual cells' sizes and frictions were tested with the learned potential NEP89 and a ZBL repulsion, on 780 impacts of Ar at 25 to 75 eV on 13 surfaces, against cells of about 800 to 1,500 atoms, which for the amorphous ones were wider but no deeper. The projectile's fate was the same in 97%, and the energy that it kept differed by a mean 0.4% of the impact's. Where either cell lost an atom off its top, both lost as many in about 70%. The counts of broken bonds differed by 28% of their mean. This sort of impact hasn't been checked against measurements.", "depths": "Depths count down from the host's top, which is the highest atom of its own elements in the slab at rest, outside any loose molecule, and are negative above that. Bonds are judged by distance.", "first_atoms_near_the_line_of_flight_in_r²SCAN": [{"atom": "Al", "depth_Å": 1.35, "off_the_line_by_Å": 0.39, "bonded_to": "3 O and 1 F", "its_shortest_bond_Å": 1.69, "Bader_charge_e": 2.49}, {"atom": "O", "depth_Å": 0.87, "off_the_line_by_Å": 1.55, "bonded_to": "2 Al", "its_shortest_bond_Å": 1.69, "Bader_charge_e": -1.62}, {"atom": "O", "depth_Å": 1.13, "off_the_line_by_Å": 1.6, "bonded_to": "3 Al", "its_shortest_bond_Å": 1.78, "Bader_charge_e": -1.67}, {"atom": "O", "depth_Å": 3.12, "off_the_line_by_Å": 0.58, "bonded_to": "3 Al", "its_shortest_bond_Å": 1.75, "Bader_charge_e": -1.67}], "outcome_in_r²SCAN": "The Ar is reflected, and keeps 2.03 eV (8.1% of its energy). Nothing else leaves within 260 fs. No bond is left broken or new.", "the_trajectory_in_r²SCAN": {"fs": 260, "steps": 114, "the_projectile's_greatest_depth_Å": 0.2, "its_closest_approaches_Å": {"Al": 1.52, "F": 2.32, "O": 1.97}, "what_came_clear": [{"what": "Ar", "through": "the top", "clear_after_fs": 200, "kinetic_energy_far_away_eV": 2.03, "degrees_from_the_normal": 40, "turned_by_degrees": 140, "cost_of_the_rest_of_its_way_when_taken_out_eV": 0.01}], "greatest_kinetic_energy_of_one_of_the_slab's_atoms_eV": {"Al": {"in_the_trajectory": 8.08, "from_a_head-on_collision_of_two_free_atoms": 24.06}, "O": {"in_the_trajectory": 8.08, "from_a_head-on_collision_of_two_free_atoms": 20.42}, "F": {"in_the_trajectory": 0.28, "from_a_head-on_collision_of_two_free_atoms": 21.84}}, "where_the_energy_is_at_the_end_eV": {"the_motion_of_all_that_left": 2.03, "the_motion_of_all_that_stayed": 7.53, "potential_energy": 7.76, "taken_up_by_friction": 7.87, "lost_by_the_total's_error": -0.19}, "some_steps": {"columns": ["fs", "the projectile's depth, Å", "its kinetic energy, eV", "its nearest atom, Å", "the slab's kinetic energy, eV", "the potential energy, eV"], "rows": [[1.2, -2.49, 25.03, "O 3.70", 0.0, -0.03], [7.1, -1.84, 25.02, "O 3.13", 0.0, -0.02], [13.0, -1.19, 24.57, "Al 2.57", 0.01, 0.42], [19.0, -0.56, 21.53, "Al 1.94", 0.15, 3.29], [25.2, -0.01, 7.91, "Al 1.52", 3.62, 13.52], [28.2, 0.12, 2.45, "Al 1.57", 9.08, 13.39], [55.5, -0.05, 1.57, "O 2.57", 9.16, 14.19], [76.1, -0.49, 1.99, "O 2.98", 7.75, 14.89], [118.1, -1.49, 2.08, "O 3.41", 8.07, 12.62], [138.3, -1.98, 2.07, "F 3.55", 9.78, 10.2], [158.0, -2.46, 2.06, "F 3.40", 9.56, 9.63], [199.7, -3.46, 2.04, "F 3.68", 8.2, 9.54], [241.7, null, null, null, 8.15, 7.87]]}}, "the_hardest_collision": {"about": "The step with the greatest force on the projectile, before anything had left. Its potential energy counts from the slab at rest and the projectile far away, and is a single point in each method on r²SCAN's structures.", "fs": 25.2, "depth_Å": -0.01, "nearest_atom": "Al", "distance_Å": 1.52, "r²SCAN_force_eV_per_Å": 45.4, "the_projectile's_kinetic_energy_eV": 7.91, "potential_energy_eV": {"r²SCAN": 13.52, "r²SCAN+rVV10": 13.37, "PBEsol": 13.01, "RPBE": 14.27}, "the_methods'_spread": "1.26 eV, which is 5% of the impact's energy"}, "starting_structure": {"about": "36 atoms at and beneath the first contact, relaxed in r²SCAN. All places are in Cartesian Å, with x and y from the aim, and z from the host's top. The line of flight crosses x = y = 0 at z = -0.03.", "cell": [[10.29, 10.699, 0.0], [-10.437, 10.699, 0.0], [0.0, 0.0, 25.4]], "r²SCAN_gap_on_these_k-points_eV": 4.71, "atoms": ["F -4.71 -1.56 -0.18", "O 2.89 -3.71 -0.84", "O 0.40 1.49 -0.87", "F -2.11 -0.26 -0.88", "O 0.26 -1.58 -1.13", "O 3.24 -1.29 -1.28", "O 1.58 4.22 -1.27", "O 3.26 1.75 -1.28", "O 0.11 -4.17 -1.32", "Al -0.39 0.07 -1.35", "O -2.63 -2.71 -1.50", "Al 1.64 2.46 -1.58", "Al 1.83 -2.42 -1.60", "Al -3.63 -1.20 -1.61", "Al -0.91 -2.86 -1.72", "O -4.80 0.34 -2.01", "Al 3.78 0.20 -2.06", "Al 0.26 5.03 -2.14", "Al -2.83 3.66 -2.23", "O -2.38 1.95 -2.45", "O -0.98 3.87 -2.54", "O -0.49 0.31 -3.12", "Al -3.58 0.93 -3.15", "Al -0.67 2.18 -3.32", "O -2.96 -0.76 -3.32", "O 1.21 2.37 -3.34", "O 1.94 -2.48 -3.35", "O -0.78 -2.59 -3.49", "O 3.07 0.20 -3.73", "Al -1.29 -0.98 -3.98", "Al 2.72 1.97 -4.27", "Al 0.74 -3.25 -4.49", "Al 2.64 -1.35 -4.73", "O -1.26 2.43 -5.04", "O 0.89 -1.55 -5.32", "O -1.63 -0.57 -5.68"]}, "run_times": ["r²SCAN relaxation in VASP (206 atoms): 4,001 s on 32 vCPUs (AMD EPYC).", "single points of a free atom or molecule in VASP, in several spin states (r²SCAN) (1 atoms): 32 s on 16 vCPUs (AMD EPYC).", "a leg of a r²SCAN trajectory in VASP, 3 runs (207 atoms): 3,728 to 7,816 s each on 32 vCPUs (AMD EPYC, Intel Xeon).", "single points in VASP (r²SCAN, r²SCAN+rVV10, PBEsol, RPBE), 2 runs (206 to 207 atoms): 551 to 693 s each on 32 vCPUs (AMD EPYC, Intel Xeon).", "single points of a free atom or molecule in VASP, in several spin states (r²SCAN, r²SCAN+rVV10, PBEsol, RPBE) (1 atoms): 54 s on 16 vCPUs (AMD EPYC).", "r²SCAN single point in VASP, with Bader's charges by critic2 (206 atoms): 301 s on 32 vCPUs (AMD EPYC)."]}